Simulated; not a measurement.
{"title": "Diffusion of Os through Ta₂N, as an interstitial", "series": ["Guests in Ta₂N, between the sites", "Os in conducting nitrides, between the sites"], "method": "Plane-wave PAW DFT in our DFT code, in a neutral periodic cell of the ideal crystal, of fixed size, at 0 K, with no zero-point energy or spin–orbit coupling. The learned potential PET-OMat-S 1.0 proposed starting structures, and gives none of the values. r²SCAN relaxed them with quicker settings: a 2×2×2 k-mesh, a smearing of 0.2 eV, coarser grids, larger cores for a host's late metals, and plane waves that fade out around 390 eV. r²SCAN's energies are single points at those structures, on a 6×6×6 mesh (interpolated from a coarser one) with that cutoff at 570 eV and a search for lower electronic and magnetic states, and are extrapolated from a smearing of 0.1 eV to none. PBEsol, RPBE and optB86b-vdW gave single points on the coarse mesh, with spin only where r²SCAN has moments and with those structures stretched to each one's own lattice, and take r²SCAN's correction for the mesh. Tantalum has 13 valence electrons.", "search": "The potential found 25 forms and tried 99 paths between them. r²SCAN then made 29 relaxations, screened the saddles that could matter by single points, and made 18 climbing-image elastic bands, from bent starts. No saddle's vibrations were calculated. The search lets the guest push out a host atom that stays near, but adds no other defect to the ideal crystal. This is diffusion through the perfect lattice, while in a real film grain boundaries are often much faster.", "definitions": "The migration barrier is the highest saddle of the lowest path found on which the guest can travel without end, over the defect's lowest form. The highest saddle over the guest's own element is the solution energy plus the barrier. The guest comes from hexagonal close-packed Os. A relaxation volume is by how much the defect would swell the crystal at a fixed shape (which the bulk modulus also assumes), and directions are on the conventional cell's three axes.", "known_errors": "Interstitials' barriers in compounds haven't been checked against measurements. In tests, a final mesh 1.6 times as dense moved 9 barriers by 0.01 eV on average (0.4% of their size, and 0.03 eV at most), and 21 vacancies' formation energies by 0.03 eV on average (1.4% of their size, and 0.13 eV at most). Cells of twice the size moved 14 barriers by 0.09 eV on average (3.0% of their size, and 0.39 eV at most), and 12 vacancies' formation energies by 0.07 eV on average (2.3% of their size, and 0.29 eV at most). VASP in our DFT code's place moved 7 barriers by 0.01 eV on average (0.3% of their size, and 0.02 eV at most), and 4 vacancies' formation energies by 0.01 eV on average (0.3% of their size, and 0.02 eV at most). The search can miss a lower path or form. Of 53 routes that a test searched again, twice as hard and with other potentials, 4 ended with a saddle or a resting form over 0.1 eV lower, and 2 with one that much higher, by up to 23% of the barrier. ", "host": {"name": "Ta₂N", "structure": "ε-Fe₂N type, a hexagonal metal with half its octahedral holes filled", "space_group": "P-31m (162)", "r²SCAN lattice constants, Å": [5.29, 5.29, 4.931], "r²SCAN bulk modulus, GPa": 298, "supercell": "108 sites, at least 11.67 Å from their images", "formation energy, eV per atom": {"r²SCAN": -1.03, "PBEsol": -1.06, "RPBE": -0.78, "optB86b-vdW": -1.03}, "r²SCAN mean Bader charges, e": {"Ta": 0.93, "N": -1.85}, "r²SCAN chemical potentials, in eV from the pure elements'": {"Ta-rich": {"Ta": 0.0, "N": -3.09}, "N-rich": {"Ta": -1.54, "N": 0.0}}}, "values": {"migration barrier, eV": {"r²SCAN": 2.33, "PBEsol": 2.12, "RPBE": 2.13, "optB86b-vdW": 2.07}, "solution energy, eV": {"r²SCAN": 6.18, "PBEsol": 6.41, "RPBE": 6.04, "optB86b-vdW": 6.12}, "highest saddle over the guest's own element, eV": {"r²SCAN": 8.51, "PBEsol": 8.53, "RPBE": 8.17, "optB86b-vdW": 8.19}, "directions": "That barrier is for travel within the (0 0 1) plane or any equivalent.", "migration barrier in all three dimensions, eV": {"r²SCAN": 2.95, "PBEsol": 2.97, "RPBE": 2.62, "optB86b-vdW": 2.89}, "agreement": "r²SCAN, PBEsol, RPBE and optB86b-vdW put the migration barrier from 2.07 to 2.33 eV, a spread of 11% of r²SCAN's value."}, "rates": {"about": "Each is log₁₀ of a rate in s⁻¹, as ν exp(−E/kT) with that functional's energy. ν is 2.2 THz, the frequency in a sine-shaped well of the limiting hop's r²SCAN height, length and mass. That leaves out the entropy and the number of equivalent hops, which can add two or more decades, and an error of 0.1 eV is 0.75 decades at 400 °C.", "one interstitial's passages over the highest saddle": {"100 °C": {"r²SCAN": -19.1, "PBEsol": -16.3, "RPBE": -16.4, "optB86b-vdW": -15.6}, "400 °C": {"r²SCAN": -5.1, "PBEsol": -3.5, "RPBE": -3.6, "optB86b-vdW": -3.2}, "800 °C": {"r²SCAN": 1.4, "PBEsol": 2.4, "RPBE": 2.3, "optB86b-vdW": 2.6}}}, "the lowest form, in r²SCAN": {"form": "The guest lies off the sites, 1.19 Å from the nearest. Empty or shared sites: N (1.2 Å from the guest), Ta (1.6 Å from the guest). An atom of Ta (2.3 Å from the guest) lies off the sites, 2.07 Å from an atom of N. An atom of N (3.5 Å from the guest) lies off the sites, 2.13 Å from an atom of Ta.", "guest's nearest atoms' distances, Å": {"Ta": [2.3, 2.31, 2.4, 2.8, 2.87, 2.9]}, "guest's Bader charge, e": -1.86, "guest's Bader volume, Å³": 20.8, "guest's moment, μB": 0.0, "relaxation volume, Å³": 20.8, "atoms around the guest (x y z from it, Å)": "Ta 2.23 -0.43 -0.32; Ta -1.51 1.75 0.09; Ta -1.51 -1.85 -0.25; Ta 0.68 1.43 2.31; Ta 0.72 -1.60 2.27; Ta 0.69 1.39 -2.46; Ta -1.96 -0.12 2.29; Ta 0.68 -1.63 -2.49; Ta -1.94 -0.09 -2.46; N 2.55 1.42 -1.33; N -0.21 3.05 1.18; Ta 1.56 2.90 -0.09; N 2.59 -1.75 1.23; N -0.20 -3.18 -1.29"}, "the highest saddle, in r²SCAN": {"on a hop in which": "the guest moves 1.96 Å", "guest's nearest atoms' distances, Å": {"Ta": [2.24, 2.24, 2.57, 2.57, 2.75, 2.75], "N": [2.79, 2.79, 2.88, 2.88]}, "guest's Bader charge, e": -1.39, "guest's Bader volume, Å³": 18.3, "guest's moment, μB": 0.0, "relaxation volume, Å³": 19.1, "atoms around the guest (x y z from it, Å)": "Ta 1.40 0.32 -1.72; Ta -1.40 0.32 1.72; Ta -1.86 -1.27 -1.25; Ta 1.86 -1.27 1.25; Ta -1.77 1.72 -1.22; Ta 1.77 1.72 1.22; N -2.77 0.27 0.02; N 2.78 0.27 -0.02; N 0.03 -1.25 -2.59; N -0.03 -1.25 2.59; Ta 0.87 -2.68 -1.25; Ta -0.87 -2.68 1.25; N 0.04 1.81 -2.56; N -0.04 1.81 2.56"}, "path": {"about": "Energies here are r²SCAN's with the quicker settings, over form A, which is the lowest with the final ones. These hops can be repeated without end, and each round advances the guest by 2.65 Å along [1 0 0] on average.", "forms": {"A": {"energy, eV": 0.0, "form": "The guest lies off the sites, 1.19 Å from the nearest. Empty or shared sites: N (1.2 Å from the guest), Ta (1.6 Å from the guest). An atom of Ta (2.3 Å from the guest) lies off the sites, 2.07 Å from an atom of N. An atom of N (3.5 Å from the guest) lies off the sites, 2.13 Å from an atom of Ta."}, "B": {"energy, eV": 1.61, "form": "The guest lies off the sites, 1.44 Å from the nearest. Empty or shared site: Ta (1.4 Å from the guest). An atom of Ta (2.3 Å from the guest) lies off the sites, 2.07 Å from an atom of N."}}, "hops": [{"from": "B", "to": "B", "in which": "the guest moves 1.96 Å", "top, eV": 2.35}, {"from": "B", "to": "B", "in which": "the guest moves 1.05 Å", "top, eV": 1.94}]}, "run_times": ["r²SCAN relaxation of the perfect supercell, in our DFT code (108 atoms): 62 s on 16 vCPUs (AMD EPYC).", "r²SCAN single points at the full cutoff, on the fine mesh with a search for lower electronic states, and on the coarse mesh, in our DFT code (108 atoms): 744 s on 32 vCPUs (Intel Xeon).", "single points in PBEsol, RPBE, optB86b-vdW, in our DFT code (108 atoms): 561 s on 8 vCPUs (Intel Xeon).", "relaxations of a reference crystal or molecule in each functional, in our DFT code, 8 runs (1 to 9 atoms): 7 to 70 s each on 8 vCPUs (AMD EPYC).", "a search for forms and paths with the learned potential PET-OMat-S 1.0, which only proposes structures (109 atoms): 2,336 s on 8 vCPUs (AMD EPYC).", "a stretch of the search for the lowest path, which is many r²SCAN relaxations and elastic bands, in our DFT code (109 atoms): 562 s on one H100.", "r²SCAN single points at the full cutoff, on the fine mesh with a search for lower electronic states, and on the coarse mesh, in our DFT code, 5 runs (109 atoms): 35 to 39 s each on one H100.", "single points in PBEsol, RPBE, optB86b-vdW, in our DFT code (109 atoms): 47 s on one H100."]}